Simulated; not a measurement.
{"series": "Adsorption of the hydrides of Ge, As, Se and Br on a free monolayer of h-BN", "what_changes": "the element", "about": "These values are gathered from the members' own records, and the series may have further members that aren't given here. A pair of members is compared in the methods that have both. The methods disagree on it if two put it in opposite orders, each by more than any stated margin, and it's otherwise too close to tell if one is within that margin. Signs are counted likewise. A percentage is null where the mean size is within the margin. Agreement between methods doesn't show that they're right.", "quantities": [{"quantity": "adsorption energy, in eV", "methods_and_checks": ["Plane-wave PAW DFT, with one adsorbate in a periodic slab's cell. A learned potential proposed the poses, r²SCAN+rVV10 relaxed the best, and the other functionals took its lowest structure, which they relaxed again on metals and left as it was elsewhere, so another form may be lower in them. Each value is for the lowest structure found in which the adsorbate stays whole, counted from the clean slab and the free adsorbate, and is negative for binding. A member that reacted in every start, or in effect in its lowest structure, is missing. Reactions weren't searched for and no barrier was calculated, so a member with no remark on a lower product may be only metastable too. Members can also differ in their cell, as each one's coverage shows, and unlike surfaces in their slab's thickness and in how fully they're ended."], "members": [{"member": "GeH4", "note": "0.7 per nm²; no bond to the surface; its class is unchecked against measurements", "r²SCAN+rVV10": -0.2, "rev-vdW-DF2": -0.19, "RPBE-D3": -0.2, "HSE06-D3": -0.25, "ωB97M-V": -0.24}, {"member": "AsH3", "note": "0.7 per nm²; no bond to the surface; its class is unchecked against measurements", "r²SCAN+rVV10": -0.2, "rev-vdW-DF2": -0.19, "RPBE-D3": -0.21, "HSE06-D3": -0.25, "ωB97M-V": -0.23}, {"member": "HBr", "note": "0.7 per nm²; hydrogen-bonded; its class is unchecked against measurements", "r²SCAN+rVV10": -0.2, "rev-vdW-DF2": -0.19, "RPBE-D3": -0.21, "HSE06-D3": -0.22, "ωB97M-V": -0.18}], "agreement": {"margin": 0.05, "all methods": {"on_each_member's_sign": {"agree": 3, "disagree": 0}, "on_each_pair's_order": {"agree": 0, "disagree": 0, "too_close_to_tell": 3}}, "rev-vdW-DF2 against r²SCAN+rVV10": {"on_each_member's_sign": {"agree": 3, "disagree": 0}, "on_each_pair's_order": {"agree": 0, "disagree": 0, "too_close_to_tell": 3}, "mean_difference": 0.01, "mean_absolute_difference_as_percent_of_the_mean_size": 5.0, "mean_absolute_difference_in_changes_between_members_as_percent_of_their_mean_size": null}, "RPBE-D3 against r²SCAN+rVV10": {"on_each_member's_sign": {"agree": 3, "disagree": 0}, "on_each_pair's_order": {"agree": 0, "disagree": 0, "too_close_to_tell": 3}, "mean_difference": -0.00667, "mean_absolute_difference_as_percent_of_the_mean_size": 3.3, "mean_absolute_difference_in_changes_between_members_as_percent_of_their_mean_size": null}, "HSE06-D3 against r²SCAN+rVV10": {"on_each_member's_sign": {"agree": 3, "disagree": 0}, "on_each_pair's_order": {"agree": 0, "disagree": 0, "too_close_to_tell": 3}, "mean_difference": -0.04, "mean_absolute_difference_as_percent_of_the_mean_size": 20.0, "mean_absolute_difference_in_changes_between_members_as_percent_of_their_mean_size": null}, "ωB97M-V against r²SCAN+rVV10": {"on_each_member's_sign": {"agree": 3, "disagree": 0}, "on_each_pair's_order": {"agree": 0, "disagree": 0, "too_close_to_tell": 3}, "mean_difference": -0.0167, "mean_absolute_difference_as_percent_of_the_mean_size": 15.0, "mean_absolute_difference_in_changes_between_members_as_percent_of_their_mean_size": null}}}]}